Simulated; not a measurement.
{"material": "Cmcm YGe(010) on Fm-3m Xe(110)", "family": "metals on semiconductors and insulators", "design": {"substrate": "Xe", "film": "YGe", "fit": 1}, "method": "One abrupt interface between two stoichiometric slabs in vacuum, at 0 K, with the film strained to the substrate. Indices are on the axes of each space group's standard setting. Each crystal was relaxed beforehand in r²SCAN+rVV10 in VASP. The learned potential PET-MAD ranked its faces and endings, and with D3 chose the arrangement, and but for magnetic metals and some other magnets set the film's thinning and inner displacements and each slab's far face, which DFT holds as they are. r²SCAN+rVV10 in our DFT code (PAW, 480 eV, dipole correction) relaxed up to 6 Å on each side of the interface, and the same atoms of each slab alone, for up to three pairs of endings. The values are those of the pair with the highest work of separation less the cost of its two cuts, which is the potential's less what the bare slabs gain in DFT. Band edges are those of the unstrained bulk crystals in HSE06, plus any spin–orbit shift from r²SCAN in VASP, lined up by the atoms' potentials in each slab's middle, and followed to the interface along any field there.", "check_against_measurements": {"summary": "The barriers were compared with published measurements on 249 pairs, whatever face was measured and with a pair's two barriers related by its measured gap, and were 0.45 eV off for electrons and 0.53 for holes (root mean square), with the largest misses on wide gaps. Their differences between two substrates under one metal beat predicting none, though for electrons only narrowly without the gaps of over 5 eV, but those between two metals on one substrate didn't: they were 0.44 eV off against 0.38, though 70% of those measured at 0.2 eV or more had the right sign. The works were compared with those of 62 pairs, mostly from liquid drops on ceramics or glass and then raised by 28% (the median by which the solid metals' calculated surface energies exceed their liquids' measured surface tensions), and were 0.76 J/m² too high on average, most of all on nitrides, SiC and diamond, and their differences were worse than predicting none (1.04 against 0.54 J/m²). The dipole is unchecked. Where two metals' barriers were calculated to differ by 0.65 eV or more, the measured difference was typically a third of that, so a ranking of metals is the calculation's, and may not hold in real contacts. The 25 electron barriers that were calculated at 0.6 eV or less, with 1.5 eV or more for holes, were 0.5 eV too low on average. About a fifth of the library was added after this comparison: most of its magnets, ordered alloys and semimetals, every crystal of over 24 atoms, and those with Pr, Nd or a noble gas. Eleven electron barriers with those metals, seven of them Cr's, were then 0.77 eV off, or 0.43 without Cr on BN, which was 2.2 eV too low. Three more were stopped unfinished.", "properties": {"electron barrier": {"bar": "missed, with an error in a change of substrate of 0.63 eV, against a bar of 0.40 and 1.31 for predicting no change", "least_change_taken_as_resolved": "0.65 eV"}, "hole barrier": {"bar": "missed, with an error in a change of substrate of 0.80 eV, against a bar of 0.40 and 1.71 for predicting no change", "least_change_taken_as_resolved": "0.8 eV"}}, "failed": {"a barrier's change between two metals on one substrate": "an error of 0.44 eV, against a bar of 0.40 and 0.38 for predicting no change", "work of separation": "an error in a change of 1.04 J/m², against a bar of 0.45 and 0.54 for predicting no change"}}, "known_limit": "Against measurements of liquid metals on crystals with a gap, this method's works of separation did worse than predicting no change. They are those of ideal, clean faces, and can be many times the measured ones, above all on diamond, SiC and nitrides. Our DFT code often warns that a k-mesh, which is shifted off Γ, lacks the crystal's symmetry. For 107 bulk crystals with that warning, the HSE06 gaps were within 0.1 eV of VASP's. Its effect on the slabs is untested.", "warnings": ["Nothing tests how far the two crystals would react in time, or whether this interface could be grown. Other faces, endings or oxygen contents can give very different values."], "substrate": {"formula": "Xe", "space_group": "Fm-3m", "lattice_lengths_A": [6.121, 6.121, 6.121], "face": "(110)", "cells_in_the_ending": 1, "outer_planes_before_relaxing": "Xe, Xe at 2.2 Å", "hse06_gap_eV": 6.97, "r2scan_rvv10_gap_without_spin_orbit_coupling_eV": 6.83, "spin_orbit_coupling_included": true, "bare_ionisation_energy_eV": 7.96, "bare_electron_affinity_eV": 0.99}, "film": {"formula": "YGe", "space_group": "Cmcm", "lattice_lengths_A": [4.276, 10.685, 3.942], "face": "(010)", "cells_in_the_ending": 1, "outer_planes_before_relaxing": "Y, Ge at 0.6 Å, Ge at 2.4 Å, Y at 3.0 Å", "on_the_relaxed_bare_face": "each element's outermost atom lies at a depth of 0.0 Å for Y and 0.3 Å for Ge", "note": "The lattice lengths are the unstrained crystal's, and the bare levels the strained film's.", "bare_work_function_eV": 2.67}, "fit": "3 cells of YGe(010) on 2 of Xe(110), with [100] along [1-10], in 53.0 Å² and 54 atoms; the film is strained by +3.5% and +1.2% in the plane and −0.5% along its normal", "values": {"electron_barrier_eV": 0.84, "hole_barrier_eV": 6.13, "work_of_separation_J_per_m2": 0.2, "shortest_distance_across_A": 3.41, "interface_dipole_eV": 0.83}, "standard_errors": {}, "definitions": {"electron_barrier_eV": "The substrate's conduction edge less the Fermi level.", "hole_barrier_eV": "The Fermi level less the substrate's valence edge.", "work_of_separation_J_per_m2": "The energy to part the interface into two relaxed slabs, with the film still strained.", "shortest_distance_across_A": "The shortest distance between an atom of the substrate and one of the film.", "interface_dipole_eV": "How far joining raises the film's levels against the substrate's, from where a common vacuum level puts them."}, "search": ["the learned potential PET-MAD, with D3's dispersion, relaxed 32 placings of 2 pairs of endings, and has a work of separation of 0.14 J/m² for this one", "YGe ends, before relaxing and in one cell of its face, in Y, Ge at 0.6 Å, Ge at 2.4 Å, Y at 3.0 Å"], "other_endings": ["in the same DFT with YGe ending in Ge, Y at 0.6 Å, Y at 3.0 Å, which ranks 0.03 J/m² behind: electron barrier 2.65 eV, hole barrier 4.32 eV, dipole +0.83 eV and work of separation 0.18 J/m², with a bare work function of 4.46 eV for YGe and Y–Xe nearest across (its joined cell's furthest atom, of Xe, moved 1.09 Å; less sure, for a slab that may have changed form)"], "bonding": "shortest distance across 3.41 Å (Y–Xe, the film's atom first); contacts within 1.17 times their covalent radii and 0.7 Å of both atoms' shortest: Y–Xe 3.8 per nm² at 3.41 Å", "structure": {"cell_A": [[4.328, 0.0, 0.0], [0.0, 12.242, 0.0], [0.0, 0.0, 48.0]], "symbols": "Xe Xe Xe Xe Xe Xe Xe Xe Xe Xe Xe Xe Xe Xe Xe Xe Xe Xe Y Ge Ge Y Y Ge Ge Y Y Ge Ge Y Y Ge Ge Y Y Ge Ge Y Y Ge Ge Y Y Ge Ge Y Y Ge Ge Y Y Ge Ge Y", "substrate_atoms": 18, "positions_from_the_learned_potential_A": [[4.31, 0.0, 6.83], [2.14, 3.06, 9.09], [4.3, 12.24, 11.3], [2.16, 3.06, 13.52], [0.0, 0.0, 15.69], [2.16, 3.06, 17.85], [0.0, 12.05, 20.22], [2.18, 3.07, 22.0], [0.03, 0.57, 24.51], [4.31, 6.12, 6.83], [2.14, 9.18, 9.09], [4.3, 6.12, 11.3], [2.16, 9.18, 13.52], [0.0, 6.12, 15.69], [2.16, 9.18, 17.85], [0.01, 6.31, 20.21], [2.16, 9.19, 22.91], [0.03, 5.58, 24.52], [0.04, 7.13, 41.17], [2.21, 9.16, 40.78], [2.21, 7.13, 38.91], [0.04, 9.17, 38.35], [2.21, 7.13, 35.96], [0.04, 9.17, 35.41], [0.04, 7.12, 33.59], [2.21, 9.17, 33.04], [0.04, 7.13, 30.65], [2.21, 9.17, 30.08], [2.21, 7.15, 28.24], [0.04, 9.18, 27.84], [0.04, 11.21, 41.17], [2.21, 1.0, 40.78], [2.21, 11.21, 38.91], [0.04, 1.0, 38.35], [2.21, 11.21, 35.96], [0.04, 1.01, 35.41], [0.04, 11.21, 33.59], [2.21, 1.0, 33.04], [0.04, 11.22, 30.65], [2.21, 1.01, 30.07], [2.21, 11.21, 28.24], [0.04, 1.01, 27.8], [0.04, 3.05, 41.17], [2.21, 5.08, 40.78], [2.21, 3.05, 38.91], [0.04, 5.09, 38.35], [2.21, 3.04, 35.96], [0.04, 5.09, 35.41], [0.04, 3.04, 33.59], [2.21, 5.08, 33.04], [0.04, 3.05, 30.64], [2.21, 5.09, 30.07], [2.21, 3.06, 28.17], [0.04, 5.1, 27.8]], "relaxed_positions_A": [[4.31, 0.0, 6.83], [2.14, 3.06, 9.09], [4.3, 12.24, 11.3], [2.16, 3.06, 13.52], [0.0, 0.0, 15.69], [2.16, 3.06, 17.85], [0.01, 12.06, 20.18], [2.18, 3.07, 21.98], [0.02, 0.5, 24.46], [4.31, 6.12, 6.83], [2.14, 9.18, 9.09], [4.3, 6.12, 11.3], [2.16, 9.18, 13.52], [0.0, 6.12, 15.69], [2.16, 9.18, 17.85], [0.01, 6.31, 20.18], [2.17, 9.19, 22.93], [0.02, 5.64, 24.46], [0.04, 7.12, 41.17], [2.21, 9.16, 40.78], [2.2, 7.12, 38.91], [0.04, 9.16, 38.35], [2.2, 7.12, 35.96], [0.04, 9.16, 35.41], [0.04, 7.12, 33.59], [2.2, 9.16, 33.04], [0.04, 7.12, 30.64], [2.2, 9.16, 30.1], [2.2, 7.15, 28.16], [0.04, 9.18, 27.84], [0.04, 11.2, 41.17], [2.21, 1.0, 40.78], [2.2, 11.2, 38.91], [0.04, 1.0, 38.35], [2.2, 11.2, 35.96], [0.04, 1.0, 35.41], [0.04, 11.2, 33.59], [2.2, 1.0, 33.04], [0.04, 11.21, 30.64], [2.2, 0.99, 30.11], [2.2, 11.23, 28.16], [0.04, 1.02, 27.83], [0.04, 3.04, 41.17], [2.21, 5.08, 40.78], [2.2, 3.04, 38.91], [0.04, 5.08, 38.35], [2.2, 3.04, 35.96], [0.04, 5.08, 35.41], [0.04, 3.04, 33.59], [2.2, 5.08, 33.04], [0.04, 3.05, 30.63], [2.2, 5.08, 30.1], [2.2, 3.07, 28.13], [0.04, 5.1, 27.83]], "largest_force_eV_per_A": 0.061}, "run_times": ["structure search with the learned potential PET-MAD and D3 (54 atoms): 126 s on 16 vCPUs (AMD EPYC).", "r²SCAN+rVV10 potentials and edges of a bulk crystal in our DFT code (1 atoms): 4 s on 16 vCPUs (AMD EPYC).", "HSE06 band edges of a bulk crystal in our DFT code (1 atoms): 6 s on 16 vCPUs (AMD EPYC).", "r²SCAN+rVV10 relaxation of a slab in our DFT code, 5 runs (18 to 54 atoms): 18 to 137 s each on 16 vCPUs (AMD EPYC, Intel Xeon).", "r²SCAN+rVV10 single point of a slab in our DFT code, 5 runs (18 to 54 atoms): 15 to 135 s each on 16 vCPUs (AMD EPYC)."]}